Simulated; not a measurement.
{"material": "Pm-3m HoRh(100) on Pm-3m LaAlO₃(100)", "family": "metals on semiconductors and insulators", "design": {"substrate": "LaAlO3 Pm-3m", "film": "HoRh", "fit": 1}, "method": "One abrupt interface between two stoichiometric slabs in vacuum, at 0 K, with the film strained to the substrate. Indices are on the axes of each space group's standard setting. Each crystal was relaxed beforehand in r²SCAN+rVV10 in VASP. The learned potential PET-MAD ranked its faces and endings, and with D3 chose the arrangement, and but for magnetic metals and some other magnets set the film's thinning and inner displacements and each slab's far face, which DFT holds as they are. r²SCAN+rVV10 in our DFT code (PAW, 480 eV, dipole correction) relaxed up to 6 Å on each side of the interface, and the same atoms of each slab alone, for up to three pairs of endings. The values are those of the pair with the highest work of separation less the cost of its two cuts, which is the potential's less what the bare slabs gain in DFT. Band edges are those of the unstrained bulk crystals in HSE06, plus any spin–orbit shift from r²SCAN in VASP, lined up by the atoms' potentials in each slab's middle, and followed to the interface along any field there.", "check_against_measurements": {"summary": "The barriers were compared with published measurements on 249 pairs, whatever face was measured and with a pair's two barriers related by its measured gap, and were 0.45 eV off for electrons and 0.53 for holes (root mean square), with the largest misses on wide gaps. Their differences between two substrates under one metal beat predicting none, though for electrons only narrowly without the gaps of over 5 eV, but those between two metals on one substrate didn't: they were 0.44 eV off against 0.38, though 70% of those measured at 0.2 eV or more had the right sign. The works were compared with those of 62 pairs, mostly from liquid drops on ceramics or glass and then raised by 28% (the median by which the solid metals' calculated surface energies exceed their liquids' measured surface tensions), and were 0.76 J/m² too high on average, most of all on nitrides, SiC and diamond, and their differences were worse than predicting none (1.04 against 0.54 J/m²). The dipole is unchecked. Where two metals' barriers were calculated to differ by 0.65 eV or more, the measured difference was typically a third of that, so a ranking of metals is the calculation's, and may not hold in real contacts. The 25 electron barriers that were calculated at 0.6 eV or less, with 1.5 eV or more for holes, were 0.5 eV too low on average. About a fifth of the library was added after this comparison: most of its magnets, ordered alloys and semimetals, every crystal of over 24 atoms, and those with Pr, Nd or a noble gas. Eleven electron barriers with those metals, seven of them Cr's, were then 0.77 eV off, or 0.43 without Cr on BN, which was 2.2 eV too low. Three more were stopped unfinished.", "properties": {"electron barrier": {"bar": "missed, with an error in a change of substrate of 0.63 eV, against a bar of 0.40 and 1.31 for predicting no change", "least_change_taken_as_resolved": "0.65 eV"}, "hole barrier": {"bar": "missed, with an error in a change of substrate of 0.80 eV, against a bar of 0.40 and 1.71 for predicting no change", "least_change_taken_as_resolved": "0.8 eV"}}, "failed": {"a barrier's change between two metals on one substrate": "an error of 0.44 eV, against a bar of 0.40 and 0.38 for predicting no change", "work of separation": "an error in a change of 1.04 J/m², against a bar of 0.45 and 0.54 for predicting no change"}}, "known_limit": "Against measurements of liquid metals on crystals with a gap, this method's works of separation did worse than predicting no change. They are those of ideal, clean faces, and can be many times the measured ones, above all on diamond, SiC and nitrides. Where our DFT code holds a lanthanide's 4f shell in the core, it uses pslibrary's PAW files with an added f projector. That projector was set by agreement with VASP, so a repeat in VASP isn't wholly independent.", "warnings": ["The 4f electrons of Ho are held in the core, as for a trivalent atom, by pslibrary's PAW files with an added f projector that was set by agreement with VASP.", "Nothing tests how far the two crystals would react in time, or whether this interface could be grown. Other faces, endings or oxygen contents can give very different values."], "caution": "Some of these results are doubtful; see the notes after them.", "substrate": {"formula": "LaAlO3", "space_group": "Pm-3m", "lattice_lengths_A": [3.775, 3.775, 3.775], "face": "(100)", "cells_in_the_ending": 4, "outer_planes_before_relaxing": "O, La₄O₄ at 1.9 Å", "on_the_relaxed_bare_face": "each element's outermost atom lies at a depth of 0.0 Å for O, 1.3 Å for La and 3.3 Å for Al", "hse06_gap_eV": 4.87, "r2scan_rvv10_gap_without_spin_orbit_coupling_eV": 4.0, "spin_orbit_coupling_included": true, "bare_ionisation_energy_eV": 6.21, "bare_electron_affinity_eV": 1.34}, "film": {"formula": "HoRh", "space_group": "Pm-3m", "lattice_lengths_A": [3.374, 3.374, 3.374], "face": "(100)", "cells_in_the_ending": 1, "outer_planes_before_relaxing": "Rh, Ho at 1.7 Å", "on_the_relaxed_bare_face": "each element's outermost atom lies at a depth of 0.0 Å for Rh and 1.3 Å for Ho", "note": "The lattice lengths are the unstrained crystal's, and the bare levels the strained film's.", "bare_work_function_eV": 4.13}, "fit": "5 cells of HoRh(100) on 4 of LaAlO₃(100), with [02-1] along [010], in 57.0 Å² and 140 atoms; the film is strained by +0.1% and +0.1% in the plane and +0.0% along its normal", "values": {"electron_barrier_eV": 1.25, "hole_barrier_eV": 3.62, "work_of_separation_J_per_m2": 2.16, "shortest_distance_across_A": 2.17, "interface_dipole_eV": 1.54}, "standard_errors": {}, "definitions": {"electron_barrier_eV": "The substrate's conduction edge less the Fermi level.", "hole_barrier_eV": "The Fermi level less the substrate's valence edge.", "work_of_separation_J_per_m2": "The energy to part the interface into two relaxed slabs, with the film still strained.", "shortest_distance_across_A": "The shortest distance between an atom of the substrate and one of the film.", "interface_dipole_eV": "How far joining raises the film's levels against the substrate's, from where a common vacuum level puts them."}, "search": ["the learned potential PET-MAD, with D3's dispersion, relaxed 48 placings of 6 pairs of endings, and has a work of separation of 2.19 J/m² for this one", "LaAlO₃(100) is made neutral by a partly filled outer plane, and ends, before relaxing and in 4 cells of its face, in O, La₄O₄ at 1.9 Å", "HoRh ends, before relaxing and in one cell of its face, in Rh, Ho at 1.7 Å", "the potential has no spin, and was given Y in place of Ho"], "other_endings": ["in the same DFT with LaAlO₃ ending in Al₄O₇, La₄O₄ at 1.9 Å and HoRh ending in Ho, Rh at 1.7 Å, which ranks 0.24 J/m² behind: electron barrier 0.40 eV, hole barrier 4.47 eV, dipole +0.98 eV and work of separation 1.93 J/m², with a bare ionisation energy of 7.07 eV for LaAlO₃, a bare work function of 3.58 eV for HoRh and Ho–O nearest across (its joined cell's furthest atom, of Ho, moved 0.45 Å)", "in the same DFT with LaAlO₃ ending in Al₄O₇, La₄O₄ at 1.9 Å, which ranks 0.33 J/m² behind: electron barrier 1.30 eV, hole barrier 3.57 eV, dipole +0.64 eV and work of separation 1.85 J/m², with a bare ionisation energy of 7.07 eV for LaAlO₃ and Rh–O nearest across (its joined cell's furthest atom, of Ho, moved 0.86 Å)"], "bonding": "shortest distance across 2.17 Å (Ho–O, the film's atom first); contacts within 1.17 times their covalent radii and 0.7 Å of both atoms' shortest: Ho–O 3.5 per nm² at 2.17 Å, Rh–O 10.5 per nm² at 2.22–2.40 Å, Rh–La 5.3 per nm² at 2.53–2.97 Å", "structure": {"cell_A": [[7.55, 0.0, 0.0], [0.0, 7.55, 0.0], [0.0, 0.0, 44.8]], "symbols": "Al O O Al O O Al O O Al O La O La O La O La O Al O O Al O O Al O O Al O O La O La O La O La O Al O O Al O O Al O O Al O O La O La O La O La O Al O O Al O O Al O O Al O O La O La O La O La O Al O O Al O O Al O O Al O O La O La O La O La O O Ho Rh Ho Rh Ho Rh Ho Rh Ho Rh Ho Rh Ho Rh Ho Rh Ho Rh Ho Rh Ho Rh Ho Rh Ho Rh Ho Rh Ho Rh Ho Rh Ho Rh Ho Rh Ho Rh Ho Rh", "substrate_atoms": 100, "positions_from_the_learned_potential_A": [[5.66, 5.63, 7.0], [0.11, 5.53, 6.95], [5.66, 7.55, 6.96], [5.66, 1.92, 7.0], [0.11, 2.02, 6.95], [5.66, 3.77, 7.05], [1.89, 5.84, 7.11], [3.66, 5.53, 6.95], [1.89, 7.55, 7.24], [1.89, 1.71, 7.11], [3.66, 2.02, 6.94], [7.48, 0.0, 8.83], [5.66, 5.71, 8.84], [7.48, 3.78, 8.82], [5.66, 1.83, 8.84], [3.85, 0.0, 8.83], [1.89, 5.41, 8.85], [3.84, 3.78, 8.82], [1.89, 2.13, 8.85], [5.66, 5.67, 10.75], [7.54, 5.67, 10.73], [5.67, 7.55, 10.76], [5.66, 1.88, 10.75], [7.54, 1.87, 10.73], [5.66, 3.77, 10.7], [1.89, 5.63, 10.73], [3.78, 5.68, 10.73], [1.89, 7.55, 10.62], [1.89, 1.91, 10.73], [3.78, 1.87, 10.73], [1.89, 3.77, 10.87], [0.0, 0.0, 12.61], [5.66, 5.66, 12.61], [0.0, 3.77, 12.61], [5.66, 1.89, 12.61], [3.77, 0.0, 12.61], [1.89, 5.66, 12.61], [3.77, 3.77, 12.61], [1.89, 1.89, 12.61], [5.66, 5.66, 14.5], [0.0, 5.66, 14.5], [5.66, 0.0, 14.5], [5.66, 1.89, 14.5], [0.0, 1.89, 14.5], [5.66, 3.77, 14.5], [1.89, 5.66, 14.5], [3.77, 5.66, 14.5], [1.89, 0.0, 14.5], [1.89, 1.89, 14.5], [3.77, 1.89, 14.5], [1.89, 3.77, 14.5], [0.0, 0.0, 16.39], [5.66, 5.66, 16.39], [0.0, 3.77, 16.39], [5.66, 1.89, 16.39], [3.77, 0.0, 16.39], [1.89, 5.66, 16.39], [3.77, 3.77, 16.39], [1.89, 1.89, 16.39], [5.66, 5.66, 18.28], [0.0, 5.66, 18.28], [5.66, 0.0, 18.28], [5.66, 1.89, 18.28], [0.0, 1.89, 18.28], [5.66, 3.77, 18.28], [1.89, 5.66, 18.28], [3.77, 5.66, 18.28], [1.89, 0.0, 18.28], [1.89, 1.89, 18.28], [3.77, 1.89, 18.28], [1.89, 3.77, 18.28], [7.55, 0.0, 20.14], [5.66, 5.65, 20.16], [0.0, 3.78, 20.13], [5.66, 1.89, 20.16], [3.77, 0.0, 20.13], [1.9, 5.65, 20.16], [3.77, 3.78, 20.14], [1.89, 1.9, 20.16], [5.67, 5.67, 22.04], [0.01, 5.66, 22.03], [5.67, 7.54, 22.03], [5.65, 1.87, 22.05], [7.54, 1.89, 22.04], [5.65, 3.77, 22.07], [1.9, 5.68, 22.05], [3.78, 5.67, 22.06], [1.89, 0.01, 22.02], [1.88, 1.88, 22.04], [3.77, 1.88, 22.05], [1.89, 3.78, 22.07], [0.02, 0.0, 23.88], [5.7, 5.68, 23.96], [7.53, 3.79, 23.82], [5.64, 1.85, 23.99], [3.79, 7.53, 23.89], [1.89, 5.72, 23.98], [3.76, 3.75, 23.87], [1.89, 1.88, 23.96], [0.04, 3.86, 26.13], [4.57, 6.14, 37.86], [3.82, 3.87, 36.27], [4.58, 6.14, 34.48], [3.82, 3.88, 32.77], [4.57, 6.14, 31.09], [3.82, 3.87, 29.43], [4.51, 6.23, 27.73], [3.85, 3.91, 26.43], [6.08, 3.12, 37.86], [5.33, 0.85, 36.27], [6.09, 3.12, 34.48], [5.33, 0.86, 32.77], [6.08, 3.12, 31.09], [5.36, 0.88, 29.43], [6.16, 3.13, 27.62], [5.39, 1.03, 26.14], [1.55, 4.63, 37.86], [0.8, 2.36, 36.27], [1.56, 4.63, 34.48], [0.8, 2.37, 32.77], [1.55, 4.63, 31.09], [0.82, 2.34, 29.4], [1.48, 4.59, 27.61], [1.18, 1.96, 26.07], [3.06, 1.61, 37.86], [2.31, 6.89, 36.27], [3.07, 1.61, 34.48], [2.31, 6.9, 32.77], [3.06, 1.61, 31.09], [2.27, 6.88, 29.44], [3.12, 1.55, 27.69], [2.22, 6.7, 26.15], [0.04, 0.1, 37.86], [6.84, 5.38, 36.27], [0.05, 0.1, 34.48], [6.84, 5.39, 32.77], [0.04, 0.1, 31.09], [6.81, 5.4, 29.4], [0.04, 0.09, 27.66], [6.42, 5.74, 26.09]], "relaxed_positions_A": [[5.66, 5.63, 7.0], [0.11, 5.53, 6.95], [5.66, 7.55, 6.96], [5.66, 1.92, 7.0], [0.11, 2.02, 6.95], [5.66, 3.77, 7.05], [1.89, 5.84, 7.11], [3.66, 5.53, 6.95], [1.89, 7.55, 7.24], [1.89, 1.71, 7.11], [3.66, 2.02, 6.94], [7.48, 0.0, 8.83], [5.66, 5.71, 8.84], [7.48, 3.78, 8.82], [5.66, 1.83, 8.84], [3.85, 0.0, 8.83], [1.89, 5.41, 8.85], [3.84, 3.78, 8.82], [1.89, 2.13, 8.85], [5.66, 5.67, 10.75], [7.54, 5.67, 10.73], [5.67, 7.55, 10.76], [5.66, 1.88, 10.75], [7.54, 1.87, 10.73], [5.66, 3.77, 10.7], [1.89, 5.63, 10.73], [3.78, 5.68, 10.73], [1.89, 7.55, 10.62], [1.89, 1.91, 10.73], [3.78, 1.87, 10.73], [1.89, 3.77, 10.87], [0.0, 0.0, 12.61], [5.66, 5.66, 12.61], [0.0, 3.77, 12.61], [5.66, 1.89, 12.61], [3.77, 0.0, 12.61], [1.89, 5.66, 12.61], [3.77, 3.77, 12.61], [1.89, 1.89, 12.61], [5.66, 5.66, 14.5], [0.0, 5.66, 14.5], [5.66, 0.0, 14.5], [5.66, 1.89, 14.5], [0.0, 1.89, 14.5], [5.66, 3.77, 14.5], [1.89, 5.66, 14.5], [3.77, 5.66, 14.5], [1.89, 0.0, 14.5], [1.89, 1.89, 14.5], [3.77, 1.89, 14.5], [1.89, 3.77, 14.5], [0.0, 0.0, 16.39], [5.66, 5.66, 16.39], [0.0, 3.77, 16.39], [5.66, 1.89, 16.39], [3.77, 0.0, 16.39], [1.89, 5.66, 16.39], [3.77, 3.77, 16.39], [1.89, 1.89, 16.39], [5.66, 5.66, 18.28], [0.0, 5.66, 18.28], [5.66, 0.0, 18.28], [5.66, 1.89, 18.28], [0.0, 1.89, 18.28], [5.66, 3.77, 18.28], [1.89, 5.66, 18.28], [3.77, 5.66, 18.28], [1.89, 0.0, 18.28], [1.89, 1.89, 18.28], [3.77, 1.89, 18.28], [1.89, 3.77, 18.28], [7.55, 0.0, 20.17], [5.66, 5.64, 20.17], [0.0, 3.77, 20.15], [5.66, 1.9, 20.17], [3.77, 0.0, 20.16], [1.9, 5.65, 20.17], [3.78, 3.78, 20.17], [1.88, 1.91, 20.17], [5.67, 5.67, 22.06], [0.01, 5.66, 22.04], [5.67, 7.55, 22.02], [5.65, 1.87, 22.07], [7.54, 1.89, 22.05], [5.65, 3.77, 22.08], [1.9, 5.68, 22.07], [3.78, 5.67, 22.06], [1.88, 0.0, 22.02], [1.88, 1.88, 22.06], [3.77, 1.88, 22.06], [1.9, 3.78, 22.08], [0.01, 0.01, 23.92], [5.68, 5.7, 23.98], [7.54, 3.78, 23.86], [5.64, 1.83, 24.01], [3.78, 7.54, 23.94], [1.9, 5.72, 24.01], [3.77, 3.77, 23.94], [1.88, 1.86, 23.98], [0.03, 3.83, 26.17], [4.55, 6.1, 37.79], [3.8, 3.84, 36.21], [4.56, 6.11, 34.42], [3.8, 3.84, 32.71], [4.56, 6.1, 31.02], [3.8, 3.84, 29.42], [4.5, 6.18, 27.72], [3.81, 3.86, 26.46], [6.06, 3.08, 37.79], [5.31, 0.82, 36.21], [6.07, 3.09, 34.42], [5.31, 0.82, 32.71], [6.07, 3.08, 31.02], [5.32, 0.84, 29.4], [6.15, 3.12, 27.64], [5.4, 1.03, 26.2], [1.53, 4.59, 37.79], [0.78, 2.33, 36.21], [1.54, 4.6, 34.42], [0.78, 2.33, 32.71], [1.54, 4.59, 31.02], [0.8, 2.3, 29.38], [1.45, 4.54, 27.63], [1.14, 1.91, 26.11], [3.04, 1.57, 37.79], [2.29, 6.86, 36.21], [3.05, 1.58, 34.42], [2.29, 6.86, 32.71], [3.05, 1.57, 31.02], [2.28, 6.84, 29.4], [3.1, 1.51, 27.7], [2.19, 6.64, 26.21], [0.02, 0.06, 37.79], [6.82, 5.35, 36.21], [0.03, 0.07, 34.42], [6.82, 5.35, 32.71], [0.03, 0.06, 31.02], [6.81, 5.37, 29.38], [0.02, 0.06, 27.69], [6.44, 5.73, 26.11]], "largest_force_eV_per_A": 0.029}, "notes_on_the_results": {"warnings": ["LaAlO₃'s bare levels, and so the dipole, are those of its partly filled plane, and may be far from a real surface's. So may the line-up, where the crystals hardly bond.", "The joined cell has rearranged, moving an atom of O in LaAlO₃ by 1.9 Å, and another search could end elsewhere.", "The crystals have begun to react or mix, and the values include that. These atoms have lost at least half of their shortest bonds to their own crystal, and are bonded to the other: 1 O of LaAlO₃ (from La to Ho)."]}, "run_times": ["structure search with the learned potential PET-MAD and D3 (140 atoms): 430 s on 16 vCPUs (AMD EPYC).", "r²SCAN+rVV10 potentials and edges of a bulk crystal in our DFT code (5 atoms): 4 s on 16 vCPUs (AMD EPYC).", "HSE06 band edges of a bulk crystal in our DFT code (5 atoms): 5 s on 16 vCPUs (AMD EPYC).", "r²SCAN+rVV10 relaxation of a slab in our DFT code, 7 runs (40 to 140 atoms): 36 to 794 s each on 16 vCPUs (AMD EPYC, Intel Xeon).", "r²SCAN+rVV10 single point of a slab in our DFT code, 7 runs (40 to 140 atoms): 24 to 318 s each on 16 vCPUs (AMD EPYC, Intel Xeon)."]}